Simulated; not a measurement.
{"formula": "K10SrSi12", "space_group": "I-43m", "property": "Bader charges", "method": {"name": "r²SCAN, with Bader's analysis of the density", "program": "our DFT code", "known_error": "In our tests on over 100 crystals, our DFT code's and VASP's mean charges of an element differed by 0.01 e in the median, and by about 0.3 e at most, in perchlorates, where our DFT code's match a calculation with all the electrons."}, "notes": ["A Bader charge is not an oxidation state: in a salt it's usually smaller, and in an alloy it also counts how the atoms share the space.", "Our own script averages the atoms' charges, and gives any maximum of the density on a bond between two like atoms of a non-metal or metalloid to those atoms.", "The remaining notes are on the crystal's structure and ground state.", "The gap in r²SCAN is typically 20 to 30% too narrow, by our tests."], "caution": "The crystal's structure or ground state is in some doubt; see the notes after the results.", "values": {"mean_charges_e": {"K": 0.74, "Sr": 1.19, "Si": -0.72}, "mean_basin_volumes_Å3": {"K": 24.6, "Sr": 15.7, "Si": 34.9}}, "structure": {"cell": {"a": 11.082}, "sites": [["K", "8c", 0.2061, 0.2061, 0.2061], ["K", "12d", 0.25, 0.5, 0], ["Sr", "2a", 0, 0, 0], ["Si", "24g", 0.0799, 0.0799, 0.7555]], "relaxed_in": "r²SCAN", "starting_structure": "a guess, made by putting other elements into a known structure and scaling its cell"}, "ground_state": {"method": "r²SCAN", "program": "our DFT code", "energy_above_hull_meV_per_atom": 104, "magnetic_order": "none"}, "notes_on_the_results": {"notes": ["The remaining notes are on the crystal's structure and ground state.", "The crystal's relaxation moved far from the starting structure."]}, "run_times": {"this_property": ["Our DFT code, r²SCAN single point with Bader charges (23 atoms, 4×4×4 k-mesh): 50 s on 4 vCPUs (Intel Xeon)."]}}